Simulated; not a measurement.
{"property": "segregation of a dopant, solute or vacancy to a planar fault", "host": "BAs", "host_structure": "zinc-blende", "fault": "coherent twin boundary on (1 1 1)", "guest": "Si on a site of B, at a charge of +1", "series": ["Guests on sites of B at the coherent twin boundary on (1 1 1) in zinc-blende BAs"], "definition": "A segregation energy is that of the cell with the guest at a site, less that with it at the reference, 7.3 Å from the fault's middle. A negative one means that the fault binds the guest. The twin is a rotated one, which keeps the crystal's polarity. The cell has a uniform background of opposite charge, and no free carriers. The record is for this charge alone, which needn't be the stable one. The fault is polar: in r²SCAN an electron's potential energy steps by −0.027 eV across it, as the height rises towards the cation face. So a positive guest lies 0.027 eV higher anywhere above the fault, until free carriers screen the step. Its energies are shifted to count from the crystal on the other side, with the repeated cell's own field taken out. Every method takes r²SCAN's step, so they agree more than they otherwise would. ", "method": "r²SCAN in VASP 6.6.1, with plane waves and PAW, in a fixed periodic cell of 288 sites, in which the faults lie 17 Å apart and the guest 11.7 Å from its images. The learned potential PET-MAD, which knows no charge, relaxed 24 starts, with the guest or its neighbours pushed off each site. r²SCAN relaxed every atom, from each ideal site, shaken and without symmetry. It took the PAW files As, B and Si, and our own optimiser moved the atoms. Any Bader charges are critic2's, on VASP's grid, and any moments are within the PAW spheres. The plane waves had a cutoff of 400 eV, with Gaussian smearing of 0.01 eV, and energies are taken to zero width. The k-mesh was 2×2×1, shifted off Γ. Each final structure was run with and without spin, unless it had closed shells and a gap of over 0.4 eV, and the lower state kept. HSE06 and PBEsol repeated the main sites as single points on r²SCAN's structures, at 400 and 400 eV. The structures were scaled by 0.998 for PBEsol, which brings the pure host to that functional's own volume. HSE06 began from r²SCAN's spin, at the one k-point (¼, ¼, ¼) and with a coarser grid for the orbitals, and its energies add r²SCAN's change from those to its own mesh and grid. There is no spin–orbit coupling, and no vibration or temperature. Neighbours are listed out to 2.53 Å, or to 1.22 times the nearest one's distance if that is more. The clean fault's and the perfect crystal's values are from smaller cells, with their own meshes and cutoffs. VASP's warning BRMIX is harmless where it comes from starting a charged cell with neutral atoms' densities.", "known_errors": "No segregation energy has been checked against a measurement. Wider or longer cells moved ten guests' energies by 0.003 eV (3%) on average, and at most by 0.019. A search with about three times the starts, and harder shakes, changed one of 32 cases drawn at random by over 0.01 eV: an interstitial H, by 0.08. None of those guests had a lone pair. Any checks and tests that are quoted were made in another program, our DFT code, on like cells. On 33 cases in semiconductors, the two programs' segregation energies differed on average by 0.005 eV (2%) in r²SCAN and 0.004 (2%) in HSE06, and at most by 0.04 of 1.5 eV.", "segregation_energy_on_the_site_nearest_the_fault's_middle_eV": {"r2SCAN": -0.059, "HSE06": -0.05, "PBEsol": -0.056}, "agreement": "The methods agree on the sign. They span 0.009, or 16% of their mean size.", "sites": [{"height_ang": -1.05, "segregation_energy_eV": {"r2SCAN": -0.059, "HSE06": -0.05, "PBEsol": -0.056}, "r2SCAN": {"without_the_guest": {"stacking": "hexagonal", "neighbours_ang": "3 As at 2.073, 1 As at 2.094"}, "neighbours_ang": "3 As at 2.279, 1 As at 2.294", "move_off_the_site_ang": 0.01, "bader_charge_e": 1.6, "gap_on_a_mesh_that_misses_the_band_edges_eV": 1.36}}, {"height_ang": 1.74, "segregation_energy_eV": {"r2SCAN": -0.011, "HSE06": -0.005, "PBEsol": -0.008}, "r2SCAN": {"without_the_guest": {"stacking": "cubic", "neighbours_ang": "1 As at 2.069, 3 As at 2.074"}, "neighbours_ang": "4 As at 2.279", "move_off_the_site_ang": 0.0, "bader_charge_e": 1.7, "gap_on_a_mesh_that_misses_the_band_edges_eV": 1.36}}, {"height_ang": -3.81, "segregation_energy_eV": {"r2SCAN": -0.005}, "r2SCAN": {"without_the_guest": {"stacking": "cubic", "neighbours_ang": "4 As at 2.073"}, "neighbours_ang": "4 As at 2.276", "move_off_the_site_ang": 0.01, "bader_charge_e": 1.7, "gap_on_a_mesh_that_misses_the_band_edges_eV": 1.37}}, {"height_ang": 4.5, "segregation_energy_eV": {"r2SCAN": 0.025}, "r2SCAN": {"without_the_guest": {"stacking": "cubic", "neighbours_ang": "4 As at 2.072"}, "neighbours_ang": "4 As at 2.277", "move_off_the_site_ang": 0.01, "bader_charge_e": 1.7, "gap_on_a_mesh_that_misses_the_band_edges_eV": 1.37}}, {"height_ang": -6.57, "segregation_energy_eV": {"r2SCAN": -0.001}, "r2SCAN": {"without_the_guest": {"stacking": "cubic", "neighbours_ang": "4 As at 2.073"}, "neighbours_ang": "4 As at 2.277", "move_off_the_site_ang": 0.01, "bader_charge_e": 1.7, "gap_on_a_mesh_that_misses_the_band_edges_eV": 1.37}}, {"height_ang": 7.27, "role": "the reference", "stands_at_eV": 0.027, "r2SCAN": {"without_the_guest": {"stacking": "cubic", "neighbours_ang": "4 As at 2.073"}, "neighbours_ang": "4 As at 2.277", "move_off_the_site_ang": 0.01, "bader_charge_e": 1.7, "gap_on_a_mesh_that_misses_the_band_edges_eV": 1.38}}], "clean_fault_r2SCAN": {"energy_mJ_per_m2": 15.7, "expansion_along_the_normal_ang": 0.021, "volume_for_each_site_ang3": 13.73}, "perfect_crystal_r2SCAN": {"space_group": "F-43m (216)", "unstrained_cell_to_which_the_indices_refer": {"a_ang": 4.787, "b_ang": 4.787, "c_ang": 4.787, "alpha": 90.0, "beta": 90.0, "gamma": 90.0}, "bulk_modulus_at_fixed_shape_and_sites_GPa": 142, "unstrained_gap_on_its_own_denser_mesh_eV": 1.4}, "structures_r2SCAN": {"about": "The atoms are those nearest the guest, in Å from it, with z along the fault's normal.", "cell_ang": [[10.154, -5.862, 0.0], [0.0, 11.725, 0.0], [0.0, 0.0, 33.204]], "at_a_height_of_-1.05_ang": ["Si 0.000 0.000 0.000", "As 1.857 1.072 -0.771", "As 0.000 -2.145 -0.771", "As -1.857 1.072 -0.771", "As 0.000 0.000 2.294", "B -1.720 -2.974 -0.002", "B 1.716 2.977 -0.002", "B 3.436 -0.002 -0.002", "B 1.720 -2.974 -0.002", "B -3.436 -0.002 -0.002", "B -1.715 2.977 -0.002", "B 1.713 0.989 -2.827", "B 0.000 -1.978 -2.827", "B -1.713 0.989 -2.827", "B 1.724 0.996 2.828", "B 0.000 -1.991 2.828", "B -1.725 0.996 2.828"], "at_the_reference": ["Si 0.000 0.000 0.000", "As 1.857 1.072 -0.767", "As 0.000 -2.144 -0.767", "As -1.857 1.072 -0.767", "As 0.000 0.000 2.279", "B 1.713 2.978 0.002", "B -1.722 -2.973 0.002", "B 1.722 -2.972 0.002", "B -3.435 -0.005 0.002", "B 3.436 -0.005 0.002", "B -1.713 2.978 0.002", "B -1.725 -0.996 2.807", "B 1.725 -0.996 2.807", "B 0.000 1.992 2.807", "B 1.713 0.989 -2.823", "B 0.000 -1.979 -2.823", "B -1.713 0.989 -2.823"]}, "run_times": ["r²SCAN relaxation of the perfect crystal, in VASP (2 atoms): 78 s on 16 vCPUs (AMD EPYC).", "r²SCAN relaxation of a fault, with single points of it and of the perfect crystal, in VASP, 2 runs (24 to 52 atoms): 210 to 814 s each on 32 vCPUs (AMD EPYC).", "a search of a guest's sites and forms on the learned potential PET-MAD (288 atoms): 161 s on 16 vCPUs (AMD EPYC).", "r²SCAN runs of the wide cell without a guest, in VASP, 2 runs (288 atoms): 828 to 4,587 s each on 32 vCPUs (AMD EPYC, Intel Xeon).", "r²SCAN relaxation and single point of a guest at one site, in VASP, 6 runs (288 atoms): 2,956 to 4,373 s each on 32 vCPUs (AMD EPYC, Intel Xeon).", "HSE06 single points on r²SCAN's structures, in VASP, 3 runs (288 atoms): 4,590 to 4,762 s each on 32 vCPUs (AMD EPYC, Intel Xeon).", "PBEsol search for the perfect crystal's volume, in VASP (2 atoms): 12 s on 16 vCPUs (AMD EPYC).", "PBEsol single points on r²SCAN's structures, in VASP, 3 runs (288 atoms): 366 to 575 s each on 32 vCPUs (AMD EPYC, Intel Xeon)."]}